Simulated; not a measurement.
{"formula": "LaPd2Al8", "space_group": "C2/m", "property": "plasma frequency and Fermi velocity", "method": {"name": "r²SCAN", "program": "The DFT code and BoltzTraP2 26.3.1", "known_error": "In our tests on 28 metals, its plasma frequencies missed the measured ones by 13% in the median and were mostly too high, most of all in the magnets Fe and FeSn, at 1.7 and 2.6 times the measured."}, "notes": ["BoltzTraP2 interpolated the bands from 2186 irreducible k-points. The sums over the Fermi surface are at 300 K, without spin–orbit coupling. The plasma frequency is Drude's, unscreened. All electrons are taken to have one mean free path λ, which isn't calculated. Correlations that make electrons heavier are left out."], "values": {"plasma_frequency_eV": 4.02, "rms_fermi_velocity_1e5_m_per_s": 7.71, "resistivity_times_mean_free_path_1e-16_ohm_m2": 24.8, "lowest_plasma_frequency_eV": 3.69, "highest_plasma_frequency_eV": 4.28, "resistivity_times_mean_free_path_along_best_axis_1e-16_ohm_m2": 22.5, "resistivity_times_mean_free_path_along_worst_axis_1e-16_ohm_m2": 28.3}, "structure": {"cell": {"a": 11.526, "b": 4.433, "c": 9.213, "beta": 123.32}, "sites": [["La", "2a", 0, 0, 0], ["Pd", "4i", 0.1935, 0, 0.7681], ["Al", "4i", 0.0691, 0, 0.417], ["Al", "4i", 0.2946, 0, 0.3685], ["Al", "4i", 0.3394, 0, 0.1039], ["Al", "4i", 0.3761, 0, 0.6994]], "relaxed_in": "r²SCAN", "starting_structure": "a guess, made by putting other elements into another crystal's structure, and relaxing or resizing it with learned potentials"}, "ground_state": {"method": "r²SCAN", "program": "dft", "energy_above_hull_meV_per_atom": 0, "magnetic_order": "none"}, "notes_on_the_results": {"notes": ["The plasma frequency is 4.28 eV at 5° from the normal to the bc plane, 4.08 along b and 3.69 at 5° from c, with a root mean square of 4.02. On their own k-mesh, these sums have 0.19 states per eV and atom at the Fermi level.", "The resistivity times λ is 22.5 × 10⁻¹⁶ Ω m² at 14° from the normal to the bc plane, 24.3 along b and 28.3 at 14° from c, with a harmonic mean of 24.8."]}, "run_times": {"this_property": ["r²SCAN single point with band energies, 8 runs (11 atoms, 240 k-points): from 13 s (bands at 112 k-points) to 29 s (bands at 1,093 k-points) on 16 vCPUs (AMD EPYC), summing to 2.6 min.", "BoltzTraP2, band interpolation and Boltzmann transport, 4 runs (11 atoms, 6 bands): from 7 s (112 irreducible k-points) to 28 s (2,186 irreducible k-points) on 4 vCPUs (AMD EPYC), summing to 54 s.", "Together these used 46 vCPU-minutes."]}}